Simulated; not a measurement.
{"series": "Adsorption of ZnEt2 on the H-ended close-packed faces of group IV", "what_changes": "the crystal", "about": "These values are gathered from the members' own records, and the series may have further members that aren't given here. A pair of members is compared in the methods that have both. The methods disagree on it if two put it in opposite orders, each by more than any stated margin, and it's otherwise too close to tell if one is within that margin. Signs are counted likewise. A percentage is null where the mean size is within the margin. Agreement between methods doesn't show that they're right.", "quantities": [{"quantity": "adsorption energy, in eV", "methods_and_checks": ["Plane-wave PAW DFT, with one adsorbate in a periodic slab's cell. A learned potential proposed the poses, r²SCAN+rVV10 relaxed the best, and the other functionals took its lowest structure, which they relaxed again on metals and left as it was elsewhere, so another form may be lower in them. Each value is for the lowest structure found in which the adsorbate stays whole, counted from the clean slab and the free adsorbate, and is negative for binding. A member that reacted in every start, or in effect in its lowest structure, is missing. Reactions weren't searched for and no barrier was calculated, so a member with no remark on a lower product may be only metastable too. Members can also differ in their cell, as each one's coverage shows, and unlike surfaces in their slab's thickness and in how fully they're ended."], "members": [{"member": "diamond(111), with one H on each top C atom", "note": "1.1 per nm²; no bond to the surface; its class is unchecked against measurements", "r²SCAN+rVV10": -0.49, "rev-vdW-DF2": -0.41, "RPBE-D3": -0.5, "HSE06-D3": -0.53, "ωB97M-V": -0.56}, {"member": "4H-SiC(000-1), with one H on each top C atom", "note": "1.0 per nm²; no bond to the surface; its class is unchecked against measurements", "r²SCAN+rVV10": -0.49, "rev-vdW-DF2": -0.45, "RPBE-D3": -0.6, "HSE06-D3": -0.64, "ωB97M-V": -0.57}, {"member": "4H-SiC(0001), with one H on each top Si atom", "note": "0.6 per nm²; no bond to the surface; its class is unchecked against measurements", "r²SCAN+rVV10": -0.38, "rev-vdW-DF2": -0.36, "RPBE-D3": -0.44, "HSE06-D3": -0.54, "ωB97M-V": -0.47}, {"member": "Ge(111), with one H on each top Ge atom", "note": "0.8 per nm²; no bond to the surface; its class is unchecked against measurements", "r²SCAN+rVV10": -0.42, "rev-vdW-DF2": -0.36, "RPBE-D3": -0.44, "HSE06-D3": -0.54, "ωB97M-V": -0.45}], "agreement": {"margin": 0.05, "all methods": {"on_each_member's_sign": {"agree": 4, "disagree": 0}, "on_each_pair's_order": {"agree": 2, "disagree": 0, "too_close_to_tell": 4}}, "rev-vdW-DF2 against r²SCAN+rVV10": {"on_each_member's_sign": {"agree": 4, "disagree": 0}, "on_each_pair's_order": {"agree": 2, "disagree": 0, "too_close_to_tell": 4}, "mean_difference": 0.05, "mean_absolute_difference_as_percent_of_the_mean_size": 11.2, "mean_absolute_difference_in_changes_between_members_as_percent_of_their_mean_size": 50.0}, "RPBE-D3 against r²SCAN+rVV10": {"on_each_member's_sign": {"agree": 4, "disagree": 0}, "on_each_pair's_order": {"agree": 4, "disagree": 0, "too_close_to_tell": 2}, "mean_difference": -0.05, "mean_absolute_difference_as_percent_of_the_mean_size": 11.2, "mean_absolute_difference_in_changes_between_members_as_percent_of_their_mean_size": 85.0}, "HSE06-D3 against r²SCAN+rVV10": {"on_each_member's_sign": {"agree": 4, "disagree": 0}, "on_each_pair's_order": {"agree": 2, "disagree": 0, "too_close_to_tell": 4}, "mean_difference": -0.118, "mean_absolute_difference_as_percent_of_the_mean_size": 26.4, "mean_absolute_difference_in_changes_between_members_as_percent_of_their_mean_size": 97.5}, "ωB97M-V against r²SCAN+rVV10": {"on_each_member's_sign": {"agree": 4, "disagree": 0}, "on_each_pair's_order": {"agree": 4, "disagree": 0, "too_close_to_tell": 2}, "mean_difference": -0.0675, "mean_absolute_difference_as_percent_of_the_mean_size": 15.2, "mean_absolute_difference_in_changes_between_members_as_percent_of_their_mean_size": 47.5}}}]}